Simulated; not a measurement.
{"title": "Diffusion of I through TaSi₂, as an interstitial", "series": ["I in silicides, between the sites", "Light impurities in TaSi₂, between the sites"], "method": "Plane-wave PAW DFT in VASP 6.6.1, in a neutral periodic cell of the ideal crystal, of fixed size, with no spin–orbit coupling. The supercells have no spin, though PBEsol tested the guest's main structures for a moment. The learned potentials PET-OMat-S 1.0 and PET-MAD-S 1.6 proposed structures and shaped the optimiser's steps, and give none of the values. r²SCAN relaxed them with quicker settings: a coarse 2×2×2 k-mesh, a smearing of 0.2 eV, a cutoff of 400 eV, and softer PAW datasets, some with fewer semicore shells. Those also gave the guest's force constants, by central differences with the host held still. Its final energies are single points at 500 eV, with the recommended or harder datasets, on a 5×4×4 mesh in the coarse mesh's density (Harris's energy), extrapolated from a smearing of 0.1 eV to none. For those each structure was given any symmetry that it had within 0.1 Å, and stretched to those datasets' lattice, which was relaxed at 800 eV. r²SCAN+rVV10, PBEsol and RPBE gave single points at those structures on the coarse mesh, stretched to each one's own lattice (for r²SCAN+rVV10 only to first order, by the pressure), and take r²SCAN's correction for the mesh and its force constants. Each relaxed its own gases and elements.", "search": "Between them the potentials found 46 forms and tried 263 paths. r²SCAN's runs on those that could matter numbered 69 for single points, 2 for relaxations and 7 for searches for saddles. Each new saddle that converged was followed down to its ends. Twenty random cases were searched again, harder and from another seed but with the same potentials. They gave no path that was over 0.02 eV (1%) lower. The guest may push out a host atom that stays near, but the crystal has no other defect. In a real film, grain boundaries are often much faster than the lattice.", "definitions": "A migration barrier is the highest saddle of the lowest path found on which the guest can travel without end in those directions, over its lowest form. Directions are on the conventional cell's three axes. The diffusivity is a lone interstitial's, from harmonic transition-state theory for each hop found, summed over the crystal's network of them. It counts only the guest's own vibrations, and leaves out the host's, tunnelling, recrossing, expansion, melting and changes of phase. The theory fails where a barrier is under a few kT, and an error of 0.1 eV is 0.75 decades at 400 °C. The activation energy and D₀ are those of the tangent to ln D against 1/kT. The permeability is the interstitials' steady flux times a film's thickness, with 1 bar of each named gas on one side and no guest on the other. It assumes a dilute solution, surfaces in equilibrium with the gases, and that no compound of the guest forms, so under a reactive gas it's only a coefficient, to be scaled down to the guest's real activity. A relaxation volume is the defect's swelling of the crystal at a fixed shape: the rise in the cell's pressure times its volume, over the bulk modulus for an even scaling of the perfect crystal. A free crystal's can differ much where the crystal is anisotropic or its atoms shift under pressure, and a small one even in sign. The strain energy is roughly what the even swelling would release, and hasn't been taken off.", "known_errors": "We found no sound measurement for this sort of guest and host, so these values are unchecked. In tests, a still finer mesh moved barriers by up to 0.04 eV (3%) in eight cases, harder datasets at 600 eV by up to 0.01 eV (1%) in six, and a self-consistent density by as much in five. The fine mesh's own correction can be 0.2 eV (about 10%), so the path that the coarse one chose may not be quite the lowest. The cell's size wasn't tested. Relaxation volumes come from the coarse mesh, and were up to 12% off for five interstitials, and probably about 20% for copper's vacancy, though one doubtful test gave 50%. A hop that seemed to lie well under the highest had only one single point, which can miss its top.", "doubts": ["Some of these results are doubtful; see the notes after them."], "host": {"name": "TaSi₂", "structure": "CrSi₂ type", "space_group": "P6_222 (180)", "r²SCAN lattice constants, Å": [4.782, 4.781, 6.559], "r²SCAN bulk modulus, under a uniform stretch with no relaxation, GPa": 198, "supercell": "162 sites, about 13 Å or more from their images", "formation energy, eV per atom": {"r²SCAN": -0.45, "r²SCAN+rVV10": -0.48, "PBEsol": -0.58, "RPBE": -0.45}, "r²SCAN mean Bader charges, e": {"Ta": 0.93, "Si": -0.47}}, "traps": "In r²SCAN, the Si vacancy binds this guest by 5.83 eV. In r²SCAN, the Ta vacancy binds this guest by 3.59 eV. That vacancy isn't a plain one: with the guest a host atom leaves its site. With vacancies in equilibrium, r²SCAN has at most about 10^-29 of the guests as interstitials at 400 °C. So a measured diffusivity would be that much lower, unless the guest moves faster with vacancies, which wasn't calculated. Such traps lower the effective diffusivity, but not the steady permeation by interstitials.", "values": {"migration barrier along [0 0 1], eV": {"static": {"r²SCAN": 2.89, "r²SCAN+rVV10": 2.91, "PBEsol": 2.8, "RPBE": 2.64}, "with zero-point energies": {"r²SCAN": 2.88, "r²SCAN+rVV10": 2.9, "PBEsol": 2.79, "RPBE": 2.63}}, "migration barrier in all three dimensions, eV": {"static": {"r²SCAN": 3.45, "r²SCAN+rVV10": 3.51, "PBEsol": 3.47, "RPBE": 3.24}, "with zero-point energies": {"r²SCAN": 3.44, "r²SCAN+rVV10": 3.5, "PBEsol": 3.47, "RPBE": 3.23}}, "agreement": "r²SCAN, r²SCAN+rVV10, PBEsol and RPBE put the lowest static barrier from 2.64 to 2.91 eV, a spread of 9% of r²SCAN's value.", "diffusivity in the fastest direction": {"direction, in r²SCAN at 400 °C": "along [0 0 1]", "log₁₀ D, with D in m²/s": {"100 °C": {"r²SCAN": -46.2, "r²SCAN+rVV10": -46.5, "PBEsol": -45.0, "RPBE": -42.9}, "400 °C": {"r²SCAN": -28.9, "r²SCAN+rVV10": -29.0, "PBEsol": -28.2, "RPBE": -27.0}, "800 °C": {"r²SCAN": -20.8, "r²SCAN+rVV10": -20.9, "PBEsol": -20.4, "RPBE": -19.7}}, "activation energy at 400 °C, eV": {"r²SCAN": 2.89, "r²SCAN+rVV10": 2.91, "PBEsol": 2.8, "RPBE": 2.64}, "log₁₀ D₀ at 400 °C, with D₀ in m²/s": {"r²SCAN": -7.3, "r²SCAN+rVV10": -7.3, "PBEsol": -7.3, "RPBE": -7.3}}, "diffusivity in the slowest direction": {"direction, in r²SCAN at 400 °C": "within the (0 0 1) plane", "log₁₀ D, with D in m²/s": {"100 °C": {"r²SCAN": -53.5, "r²SCAN+rVV10": -54.3, "PBEsol": -53.8, "RPBE": -50.6}, "400 °C": {"r²SCAN": -32.7, "r²SCAN+rVV10": -33.2, "PBEsol": -32.9, "RPBE": -31.1}, "800 °C": {"r²SCAN": -23.1, "r²SCAN+rVV10": -23.4, "PBEsol": -23.2, "RPBE": -22.1}}, "activation energy at 400 °C, eV": {"r²SCAN": 3.45, "r²SCAN+rVV10": 3.51, "PBEsol": 3.48, "RPBE": 3.24}, "log₁₀ D₀ at 400 °C, with D₀ in m²/s": {"r²SCAN": -6.9, "r²SCAN+rVV10": -6.9, "PBEsol": -6.9, "RPBE": -6.9}}, "log₁₀ of the permeability in the fastest direction, in atoms m⁻¹ s⁻¹": {"under I₂": {"100 °C": {"r²SCAN": -137.4, "r²SCAN+rVV10": -134.7, "PBEsol": -126.8, "RPBE": -132.9}, "400 °C": {"r²SCAN": -68.8, "r²SCAN+rVV10": -67.3, "PBEsol": -62.9, "RPBE": -66.3}, "800 °C": {"r²SCAN": -36.9, "r²SCAN+rVV10": -36.0, "PBEsol": -33.2, "RPBE": -35.3}}, "under HI and H₂": {"100 °C": {"r²SCAN": -139.1, "r²SCAN+rVV10": -136.3, "PBEsol": -128.6, "RPBE": -134.1}, "400 °C": {"r²SCAN": -69.9, "r²SCAN+rVV10": -68.4, "PBEsol": -64.1, "RPBE": -67.1}, "800 °C": {"r²SCAN": -37.7, "r²SCAN+rVV10": -36.8, "PBEsol": -34.1, "RPBE": -36.0}}}}, "the lowest form, in r²SCAN": {"form": "The guest is on a site of Si, 0.07 Å from its centre. Site with no atom of its own within 0.7 Å: Si (2.8 Å from the guest). An atom of Si (3.1 Å from the guest) lies off the sites, or shares one. An atom of Si (3.6 Å from the guest) lies off the sites, or shares one.", "guest's nearest atoms' distances, Å": {"Ta": [2.69, 2.7, 2.79, 2.8, 2.88], "Si": [2.81, 2.82, 2.86, 2.96, 3.07, 3.22, 3.22, 3.38, 3.43]}, "guest's Bader charge, e": -0.57, "guest's Bader volume, Å³": 20.9, "quanta of the guest's vibrations, meV": [20, 21, 25], "relaxation volume, Å³": 28.8, "strain energy of the fixed cell, eV": 0.22, "atoms around the guest (x y z from it, Å)": "Ta -1.21 0.67 2.31; Ta 0.05 -1.52 -2.23; Ta 0.06 2.79 0.03; Ta 2.41 -1.42 0.02; Si 0.05 1.52 -2.37; Si 1.34 -0.74 2.37; Si 2.49 1.40 0.02; Ta -2.45 -1.52 0.04; Si -0.08 -2.96 0.00; Si -2.31 1.98 0.41; Si 1.21 1.98 2.23; Si 2.36 -0.02 -2.19; Si -1.21 -2.23 2.23; Si -2.28 -0.55 -2.51"}, "the highest saddle for travel along [0 0 1], in r²SCAN": {"on a hop in which": "the guest moves 1.16 Å and an atom of Si moves 1.03 Å", "form": "The guest lies 1.13 Å from the nearest site, which is one of Si. Sites with no atom of their own within 0.7 Å: Si (1.1 Å from the guest), Si (1.6 Å from the guest). An atom of Si (2.6 Å from the guest) lies off the sites, or shares one. An atom of Si (2.6 Å from the guest) lies off the sites, or shares one.", "guest's nearest atoms' distances, Å": {"Si": [2.57, 2.6, 2.62, 2.64, 3.25, 3.31], "Ta": [2.6, 2.62, 2.82, 3.2]}, "guest's Bader charge, e": -0.65, "guest's Bader volume, Å³": 21.0, "quanta of the guest's vibrations across the path, meV": [20, 28], "relaxation volume, Å³": 32.3, "strain energy of the fixed cell, eV": 0.28, "atoms around the guest (x y z from it, Å)": "Si 0.65 -1.74 -1.78; Ta 0.57 -2.09 1.43; Si 0.65 1.72 1.84; Ta 0.56 2.39 -0.92; Si -1.99 1.30 -1.11; Si -1.98 -0.86 1.52; Ta -1.84 -1.94 -0.90; Ta -1.84 2.26 1.32; Si 3.02 0.81 -0.88; Si 3.00 -0.51 1.32"}, "the highest saddle for travel in all three dimensions, in r²SCAN": {"on a hop in which": "an atom of Si moves 1.72 Å, an atom of Si moves 1.56 Å, the guest moves 1.49 Å and an atom of Si moves 1.35 Å", "form": "The guest lies 1.15 Å from the nearest site, which is one of Si. Sites with no atom of their own within 0.7 Å: Si (1.2 Å from the guest), Si (1.8 Å from the guest). An atom of Si (2.6 Å from the guest) lies off the sites, or shares one. An atom of Si (2.7 Å from the guest) lies off the sites, or shares one.", "guest's nearest atoms' distances, Å": {"Si": [2.56, 2.61, 2.67, 2.71], "Ta": [2.63, 2.65, 2.76, 2.76, 3.23]}, "guest's Bader charge, e": -0.73, "guest's Bader volume, Å³": 21.2, "quanta of the guest's vibrations across the path, meV": [23, 27], "relaxation volume, Å³": 36.4, "strain energy of the fixed cell, eV": 0.35, "atoms around the guest (x y z from it, Å)": "Si -2.08 -0.13 1.48; Si -1.08 -1.17 -2.07; Ta 1.63 2.02 0.40; Ta -1.02 -2.41 0.39; Si 1.71 0.56 -1.97; Si 2.37 -0.44 1.24; Ta 0.27 -0.20 2.74; Ta -0.90 1.89 -1.80; Ta 1.46 -2.25 -1.80; Si -0.86 3.27 0.42"}, "path": {"about": "These hops can be repeated without end, with any steps between forms that differ by under 0.35 Å, which are taken to have no barrier and aren't listed. Energies here are r²SCAN's with the quicker settings, which can be 0.1 eV or more off, over form A, which is the lowest. A form with no energy wasn't fully relaxed in DFT, and its shape may be a learned potential's.", "forms": {"A": {"energy, eV": 0.0, "form": "The guest is on a site of Si, 0.07 Å from its centre. Site with no atom of its own within 0.7 Å: Si (2.8 Å from the guest). An atom of Si (3.1 Å from the guest) lies off the sites, or shares one. An atom of Si (3.6 Å from the guest) lies off the sites, or shares one.", "guest's nearest atoms' distances, Å": {"Ta": [2.69, 2.7, 2.79, 2.8, 2.88], "Si": [2.81, 2.82, 2.86, 2.96, 3.07, 3.22, 3.22, 3.38, 3.43]}}, "B": {"energy, eV": null, "form": "The guest is on a site of Si, 0.05 Å from its centre. An atom of Si (4.1 Å from the guest) lies off the sites, or shares one.", "guest's nearest atoms' distances, Å": {"Ta": [2.7, 2.72, 2.77, 2.78, 2.83], "Si": [2.77, 2.79, 2.83, 2.93, 2.96, 3.18, 3.21, 3.3, 3.34]}}, "C": {"energy, eV": null, "form": "The guest is on a site of Si, 0.12 Å from its centre. Sites with no atom of their own within 0.7 Å: Si (2.4 Å from the guest), Si (3.1 Å from the guest). An atom of Si (3.0 Å from the guest) lies off the sites, or shares one. An atom of Si (3.3 Å from the guest) lies off the sites, or shares one. An atom of Si (3.3 Å from the guest) lies off the sites, or shares one.", "guest's nearest atoms' distances, Å": {"Ta": [2.67, 2.73, 2.77, 2.78, 2.89], "Si": [2.82, 2.83, 2.94, 2.96, 2.99, 3.24, 3.29, 3.32, 3.32, 3.43]}}, "D": {"energy, eV": 0.3, "form": "The guest is on a site of Si, 0.07 Å from its centre. Site with no atom of its own within 0.7 Å: Si (2.6 Å from the guest). An atom of Si (3.3 Å from the guest) lies off the sites, or shares one. An atom of Si (3.3 Å from the guest) lies off the sites, or shares one.", "guest's nearest atoms' distances, Å": {"Ta": [2.7, 2.7, 2.74, 2.74, 2.92], "Si": [2.78, 2.78, 2.97, 2.97, 3.22, 3.22, 3.26, 3.26, 3.41, 3.41]}}, "E": {"energy, eV": null, "form": "The guest is on a site of Si, 0.36 Å from its centre. An atom of Si (2.5 Å from the guest) lies off the sites, or shares one.", "guest's nearest atoms' distances, Å": {"Si": [2.52, 2.61, 2.77, 2.87, 3.03, 3.18, 3.19, 3.23], "Ta": [2.64, 2.64, 2.84, 2.85, 2.94]}}, "F": {"energy, eV": null, "form": "The guest lies 1.45 Å from the nearest site, which is one of Si. Sites with no atom of their own within 0.7 Å: Si (1.4 Å from the guest), Si (1.5 Å from the guest). An atom of Si (2.6 Å from the guest) lies off the sites, or shares one. An atom of Si (2.6 Å from the guest) lies off the sites, or shares one.", "guest's nearest atoms' distances, Å": {"Si": [2.57, 2.57, 2.58, 2.58], "Ta": [2.64, 2.65, 2.89, 2.9]}}}, "hops": [{"from": "A", "to": "B", "top, eV": null, "note": "No saddle was shown to join these forms. The path is a learned potential's or a straight one, which DFT checked only by single points."}, {"from": "B", "to": "C", "top, eV": null, "note": "No saddle was shown to join these forms. The path is a learned potential's or a straight one, which DFT checked only by single points."}, {"from": "C", "to": "D", "top, eV": null, "note": "No saddle was shown to join these forms. The path is a learned potential's or a straight one, which DFT checked only by single points."}, {"from": "D", "to": "C", "top, eV": null, "note": "No saddle was shown to join these forms. The path is a learned potential's or a straight one, which DFT checked only by single points."}, {"from": "C", "to": "B", "top, eV": null, "note": "No saddle was shown to join these forms. The path is a learned potential's or a straight one, which DFT checked only by single points."}, {"from": "B", "to": "E", "top, eV": null, "note": "No saddle was shown to join these forms. The path is a learned potential's or a straight one, which DFT checked only by single points."}, {"from": "E", "to": "F", "in which": "the guest moves 1.16 Å and an atom of Si moves 1.03 Å", "top, eV": 2.89}, {"from": "F", "to": "E", "in which": "the guest moves 1.16 Å and an atom of Si moves 1.03 Å", "top, eV": 2.89}, {"from": "E", "to": "B", "top, eV": null, "note": "No saddle was shown to join these forms. The path is a learned potential's or a straight one, which DFT checked only by single points."}, {"from": "B", "to": "A", "top, eV": null, "note": "No saddle was shown to join these forms. The path is a learned potential's or a straight one, which DFT checked only by single points."}]}, "notes_on_the_results": {"doubts": ["In the lowest interstitial at least one of the host's atoms has left its own site, which may take a high barrier. The values assume that such an atom stays near, though it may go off altogether and leave the guest with a vacancy.", "The fixed cell holds 0.28 eV of strain with the highest saddle, and in a larger one its energy would probably be lower by half of that or more.", "The fixed cell holds 0.35 eV of strain with the highest saddle of a further direction, and in a larger one its energy would probably be lower by half of that or more."]}, "run_times": ["a perfect crystal, relaxed in r²SCAN in VASP, 4 runs (1 to 9 atoms): 60 to 698 s each on 32 vCPUs (AMD EPYC, Intel Xeon).", "a perfect crystal, relaxed in PBEsol in VASP, 3 runs (1 to 9 atoms): 35 to 310 s each on 32 vCPUs (AMD EPYC, Intel Xeon).", "a perfect crystal, relaxed in RPBE in VASP, 3 runs (1 to 9 atoms): 33 to 345 s each on 32 vCPUs (AMD EPYC, Intel Xeon).", "a perfect crystal, relaxed in r²SCAN+rVV10 in VASP, 3 runs (1 to 9 atoms): 73 to 308 s each on 32 vCPUs (AMD EPYC, Intel Xeon).", "a reference gas, relaxed in r²SCAN in VASP, with its vibrations, 3 runs (2 atoms): 191 to 381 s each on 16 vCPUs (AMD EPYC, Intel Xeon).", "a reference gas, relaxed in PBEsol in VASP, with its vibrations, 3 runs (2 atoms): 65 to 195 s each on 16 vCPUs (AMD EPYC).", "a reference gas, relaxed in RPBE in VASP, with its vibrations, 3 runs (2 atoms): 65 to 102 s each on 16 vCPUs (AMD EPYC).", "a reference gas, relaxed in r²SCAN+rVV10 in VASP, with its vibrations, 3 runs (2 atoms): 435 to 550 s each on 16 vCPUs (AMD EPYC, Intel Xeon).", "single points in r²SCAN and r²SCAN+rVV10 in VASP, with Bader charges by critic2, and r²SCAN's levels on the fine mesh, 5 runs (162 to 163 atoms): 3,279 to 14,693 s each on 32 vCPUs (AMD EPYC).", "a PBEsol single point in VASP, on the coarse mesh, 5 runs (162 to 163 atoms): 916 to 2,212 s each on 16 vCPUs (AMD EPYC, Intel Xeon).", "a RPBE single point in VASP, on the coarse mesh, 5 runs (162 to 163 atoms): 1,116 to 2,257 s each on 16 vCPUs (AMD EPYC).", "a search for forms and paths with the learned potential PET-OMat-S 1.0, which only proposes structures (163 atoms): 2,920 s on 8 vCPUs (Intel Xeon).", "a search for forms and paths with the learned potential PET-MAD-S 1.6, which only proposes structures (163 atoms): 3,422 s on 8 vCPUs (AMD EPYC).", "the choice of the next runs, with any further paths from the learned potential PET-OMat-S 1.0, 11 runs: 2 to 89 s each on 4 vCPUs (AMD EPYC, Intel Xeon).", "a r²SCAN single point in VASP, to screen a proposed structure, 69 runs (163 atoms): 766 to 6,396 s each on 16 vCPUs (AMD EPYC, Intel Xeon).", "a r²SCAN relaxation in VASP, with the guest's force constants, 2 runs (163 atoms): 3,330 to 3,852 s each on 32 vCPUs (AMD EPYC, Intel Xeon).", "a r²SCAN search for a saddle in VASP, with the guest's force constants and a descent to its ends, 5 runs (163 atoms): 3,001 to 15,233 s each on 32 vCPUs (AMD EPYC).", "a r²SCAN search for a saddle in VASP, from an elastic band, with the guest's force constants and a descent to its ends, 2 runs (163 atoms): 15,334 to 30,162 s each on 32 vCPUs (AMD EPYC).", "PBEsol single points in VASP, with and without spin, 2 runs (163 atoms): 3,507 to 4,661 s each on 16 vCPUs (AMD EPYC, Intel Xeon)."]}